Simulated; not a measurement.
{"material": "P4/mmm MnPd(110) on Pnma CuSbS₂(001)", "family": "metals on semiconductors and insulators", "design": {"substrate": "CuSbS2", "film": "MnPd", "fit": 1}, "method": "One abrupt interface between two stoichiometric slabs in vacuum, at 0 K, with the film strained to the substrate. Indices are on the axes of each space group's standard setting. Each crystal was relaxed beforehand in r²SCAN+rVV10 in VASP. The learned potential PET-MAD ranked its faces and endings, and with D3 chose the arrangement, and but for magnetic metals and some other magnets set the film's thinning and inner displacements and each slab's far face, which DFT holds as they are. r²SCAN+rVV10 in our DFT code (PAW, 480 eV, dipole correction) relaxed up to 6 Å on each side of the interface, and the same atoms of each slab alone, for up to three pairs of endings. The values are those of the pair with the highest work of separation less the cost of its two cuts, which is the potential's less what the bare slabs gain in DFT. Band edges are those of the unstrained bulk crystals in HSE06, plus any spin–orbit shift from r²SCAN in VASP, lined up by the atoms' potentials in each slab's middle, and followed to the interface along any field there.", "check_against_measurements": {"summary": "The barriers were compared with published measurements on 249 pairs, whatever face was measured and with a pair's two barriers related by its measured gap, and were 0.45 eV off for electrons and 0.53 for holes (root mean square), with the largest misses on wide gaps. Their differences between two substrates under one metal beat predicting none, though for electrons only narrowly without the gaps of over 5 eV, but those between two metals on one substrate didn't: they were 0.44 eV off against 0.38, though 70% of those measured at 0.2 eV or more had the right sign. The works were compared with those of 62 pairs, mostly from liquid drops on ceramics or glass and then raised by 28% (the median by which the solid metals' calculated surface energies exceed their liquids' measured surface tensions), and were 0.76 J/m² too high on average, most of all on nitrides, SiC and diamond, and their differences were worse than predicting none (1.04 against 0.54 J/m²). The dipole is unchecked. Where two metals' barriers were calculated to differ by 0.65 eV or more, the measured difference was typically a third of that, so a ranking of metals is the calculation's, and may not hold in real contacts. The 25 electron barriers that were calculated at 0.6 eV or less, with 1.5 eV or more for holes, were 0.5 eV too low on average. About a fifth of the library was added after this comparison: most of its magnets, ordered alloys and semimetals, every crystal of over 24 atoms, and those with Pr, Nd or a noble gas. Eleven electron barriers with those metals, seven of them Cr's, were then 0.77 eV off, or 0.43 without Cr on BN, which was 2.2 eV too low. Three more were stopped unfinished.", "properties": {"electron barrier": {"bar": "missed, with an error in a change of substrate of 0.63 eV, against a bar of 0.40 and 1.31 for predicting no change", "least_change_taken_as_resolved": "0.65 eV"}, "hole barrier": {"bar": "missed, with an error in a change of substrate of 0.80 eV, against a bar of 0.40 and 1.71 for predicting no change", "least_change_taken_as_resolved": "0.8 eV"}}, "failed": {"a barrier's change between two metals on one substrate": "an error of 0.44 eV, against a bar of 0.40 and 0.38 for predicting no change", "work of separation": "an error in a change of 1.04 J/m², against a bar of 0.45 and 0.54 for predicting no change"}}, "known_limit": "Against measurements of liquid metals on crystals with a gap, this method's works of separation did worse than predicting no change. They are those of ideal, clean faces, and can be many times the measured ones, above all on diamond, SiC and nitrides.", "warnings": ["r²SCAN often makes a magnetic metal's moments too large, as it may MnPd's.", "Nothing tests how far the two crystals would react in time, or whether this interface could be grown. Other faces, endings or oxygen contents can give very different values."], "caution": "Some of these results are doubtful; see the notes after them.", "substrate": {"formula": "CuSbS2", "space_group": "Pnma", "lattice_lengths_A": [6.042, 3.769, 14.415], "face": "(001)", "cells_in_the_ending": 1, "outer_planes_before_relaxing": "CuS, S at 1.2 Å, Sb at 1.7 Å", "on_the_relaxed_bare_face": "each element's outermost atom lies at a depth of 0.0 Å for S, 0.6 Å for Cu and 1.6 Å for Sb", "hse06_gap_eV": 1.64, "r2scan_rvv10_gap_without_spin_orbit_coupling_eV": 1.0, "spin_orbit_coupling_included": true, "bare_ionisation_energy_eV": 5.86, "bare_electron_affinity_eV": 4.22}, "film": {"formula": "MnPd", "space_group": "P4/mmm", "lattice_lengths_A": [2.842, 2.842, 3.6], "face": "(110)", "cells_in_the_ending": 1, "outer_planes_before_relaxing": "MnPd, MnPd at 2.0 Å", "on_the_relaxed_bare_face": "each element's outermost atom lies at a depth of 0.0 Å for Mn and 0.1 Å for Pd", "note": "The lattice lengths are the unstrained crystal's, and the bare levels the strained film's.", "bare_work_function_eV": 4.2}, "fit": "3 cells of MnPd(110) on 2 of CuSbS₂(001), with [001] along [010], in 45.5 Å² and 100 atoms; the film is strained by +4.7% and +0.2% in the plane and −2.7% along its normal", "values": {"electron_barrier_eV": 0.39, "hole_barrier_eV": 1.25, "work_of_separation_J_per_m2": 1.4, "shortest_distance_across_A": 2.37, "interface_dipole_eV": -0.41}, "standard_errors": {"work_of_separation_J_per_m2": 0.01, "electron_barrier_eV": 0.19, "hole_barrier_eV": 0.19, "interface_dipole_eV": 0.18, "shortest_distance_across_A": 0.01}, "definitions": {"electron_barrier_eV": "The substrate's conduction edge less the Fermi level.", "hole_barrier_eV": "The Fermi level less the substrate's valence edge.", "work_of_separation_J_per_m2": "The energy to part the interface into two relaxed slabs, with the film still strained.", "shortest_distance_across_A": "The shortest distance between an atom of the substrate and one of the film.", "interface_dipole_eV": "How far joining raises the film's levels against the substrate's, from where a common vacuum level puts them.", "standard_errors": "Rough allowances for tied endings, a field in a slab, charge in r²SCAN's bands or a semimetal's gap on the k-mesh. They aren't statistical, and leave out the method's own error."}, "search": ["the learned potential PET-MAD, with D3's dispersion, relaxed 32 placings of 2 pairs of endings, and has a work of separation of 2.29 J/m² for this one", "CuSbS₂ ends, before relaxing and in one cell of its face, in CuS, S at 1.2 Å, Sb at 1.7 Å", "MnPd ends, before relaxing and in one cell of its face, in MnPd, MnPd at 2.0 Å", "MnPd's (110) is (100) on the fcc-like axes that are often used for it", "the potential has no spin, and was given V in place of Mn", "in the search, magnetic MnPd kept its bulk's structure throughout"], "other_endings": ["in the same DFT with CuSbS₂ ending in Sb, S at 0.5 Å, CuS at 1.6 Å, which ranks 0.01 J/m² behind: electron barrier 0.78 eV, hole barrier 0.86 eV, dipole −0.05 eV and work of separation 1.38 J/m², with a bare ionisation energy of 5.11 eV for CuSbS₂ and Mn–S nearest across (its joined cell's furthest atom, of Sb, moved 1.46 Å; less sure, for a rearranged joined cell and the start of a reaction or of mixing)", "another pair of endings ties with the first, in this ranking or in the potential's alone, so its values could have come first"], "bonding": "shortest distance across 2.37 Å (Mn–S, the film's atom first); contacts within 1.17 times their covalent radii and 0.7 Å of both atoms' shortest: Mn–S 6.6 per nm² at 2.37–2.39 Å, Pd–S 6.6 per nm² at 2.39–2.80 Å, Mn–Cu 8.8 per nm² at 2.54–2.95 Å, Pd–Cu 8.8 per nm² at 2.63–2.70 Å", "magnetism": ["bulk MnPd is antiferromagnetic, with 4.1 µB on Mn, which came lowest from 6 collinear starts in VASP's r²SCAN before it was relaxed, by 89 meV for each magnetic atom; longer and non-collinear orders weren't tried, and the real crystal's may differ", "in our DFT code's spheres, which differ from VASP's, its magnetic atoms nearest the interface have 3.8 to 4.1 µB on Mn, against 4.4 µB on Mn at the bare face; inside the slab they have 4.1 µB on Mn", "MnPd's cells are counted as magnetic ones, and its slab's moments needn't cancel", "with spins started as in the bulk, the joined cell has −1.4 µB, and its parts 0.0"], "moments_of_the_structures_atoms_bohr_magnetons": [-0.0, 0.0, -0.0, -0.0, -0.0, -0.0, -0.0, -0.0, -0.0, -0.0, -0.0, -0.0, -0.0, -0.0, 0.0, 0.0, -0.0, 0.0, -0.0, -0.0, -0.0, 0.0, 0.0, -0.0, -0.0, 0.0, -0.0, -0.0, -0.01, -0.0, 0.07, -0.0, -0.0, 0.0, -0.0, -0.0, -0.0, -0.0, -0.0, -0.0, -0.0, -0.0, -0.0, -0.0, -0.0, -0.0, -0.0, -0.0, -0.0, -0.0, -0.0, -0.0, 0.0, -0.0, -0.01, -0.0, -0.03, -0.0, -0.0, -0.02, 0.01, 0.0, 0.05, -0.0, -0.05, -4.36, 4.11, -0.05, 0.02, -4.11, 4.1, -0.02, 0.04, -4.1, 4.06, 0.04, -0.05, -4.36, 4.11, -0.06, 0.02, -4.11, 4.12, -0.01, 0.05, -4.08, 3.96, 0.09, -0.05, -4.36, 4.11, -0.05, 0.02, -4.1, 4.08, -0.04, 0.05, -4.07, 3.82, 0.01], "structure": {"cell_A": [[3.769, 0.0, 0.0], [0.0, 12.085, 0.0], [0.0, 0.0, 51.84]], "symbols": "S Cu S Sb Sb S Cu S S Cu S Sb Sb S Cu S S Cu S Sb Sb S Cu S S Cu S Sb Sb S Cu S S Cu S Sb Sb S Cu S S Cu S Sb Sb S Cu S S Cu S Sb Sb S Cu S S Cu S Sb Sb S Cu S Pd Mn Mn Pd Pd Mn Mn Pd Pd Mn Mn Pd Pd Mn Mn Pd Pd Mn Mn Pd Pd Mn Mn Pd Pd Mn Mn Pd Pd Mn Mn Pd Pd Mn Mn Pd", "substrate_atoms": 64, "positions_from_the_learned_potential_A": [[0.94, 2.34, 6.58], [0.94, 4.45, 7.24], [2.83, 5.47, 7.67], [2.83, 1.81, 8.22], [0.94, 4.44, 10.2], [0.94, 0.79, 10.66], [2.83, 1.51, 11.73], [2.83, 3.78, 11.81], [2.83, 0.76, 13.88], [2.83, 4.53, 13.96], [0.94, 3.77, 15.05], [0.94, 1.37, 15.53], [2.83, 4.67, 17.37], [2.83, 2.27, 17.85], [0.94, 1.52, 18.93], [0.94, 5.28, 19.02], [0.94, 2.26, 21.09], [0.94, 4.54, 21.17], [2.83, 5.29, 22.26], [2.83, 1.65, 22.74], [0.94, 4.39, 24.57], [0.94, 0.75, 25.06], [2.83, 1.51, 26.14], [2.83, 3.78, 26.23], [2.83, 0.76, 28.29], [2.83, 4.53, 28.38], [0.94, 3.82, 29.44], [0.95, 1.37, 29.94], [2.81, 4.77, 31.66], [2.83, 2.36, 32.16], [0.96, 2.29, 33.64], [0.93, 5.2, 33.5], [0.94, 8.39, 6.58], [0.94, 10.49, 7.24], [2.83, 11.51, 7.67], [2.83, 7.85, 8.22], [0.94, 10.48, 10.2], [0.94, 6.83, 10.66], [2.83, 7.55, 11.73], [2.83, 9.82, 11.81], [2.83, 6.8, 13.88], [2.83, 10.57, 13.96], [0.94, 9.82, 15.05], [0.94, 7.41, 15.53], [2.83, 10.71, 17.37], [2.83, 8.31, 17.85], [0.94, 7.56, 18.93], [0.94, 11.33, 19.02], [0.94, 8.31, 21.09], [0.94, 10.58, 21.17], [2.83, 11.33, 22.26], [2.83, 7.69, 22.74], [0.94, 10.43, 24.57], [0.94, 6.79, 25.06], [2.83, 7.55, 26.14], [2.83, 9.82, 26.23], [2.83, 6.8, 28.29], [2.83, 10.57, 28.38], [0.94, 9.77, 29.41], [0.94, 7.29, 29.95], [0.94, 10.76, 31.76], [0.97, 8.45, 32.84], [2.85, 8.13, 33.86], [2.86, 12.04, 34.14], [2.85, 8.13, 45.26], [0.97, 6.12, 45.26], [0.97, 8.13, 43.31], [2.85, 6.12, 43.31], [2.85, 8.13, 41.36], [0.97, 6.12, 41.36], [0.97, 8.13, 39.4], [2.85, 6.12, 39.4], [2.85, 8.13, 37.45], [0.97, 6.12, 37.45], [0.97, 8.13, 35.49], [2.85, 6.12, 35.49], [2.85, 4.1, 45.26], [0.97, 2.09, 45.26], [0.97, 4.1, 43.31], [2.85, 2.09, 43.31], [2.85, 4.1, 41.36], [0.97, 2.09, 41.36], [0.97, 4.1, 39.4], [2.85, 2.09, 39.4], [2.85, 4.1, 37.45], [0.97, 2.09, 37.45], [0.97, 4.1, 35.49], [2.85, 2.09, 35.49], [2.85, 0.08, 45.26], [0.97, 10.15, 45.26], [0.97, 0.08, 43.31], [2.85, 10.15, 43.31], [2.85, 0.08, 41.36], [0.97, 10.15, 41.36], [0.97, 0.08, 39.4], [2.85, 10.15, 39.4], [2.85, 0.08, 37.45], [0.97, 10.15, 37.45], [0.97, 0.08, 35.49], [2.85, 10.15, 35.49]], "relaxed_positions_A": [[0.94, 2.34, 6.58], [0.94, 4.45, 7.24], [2.83, 5.47, 7.67], [2.83, 1.81, 8.22], [0.94, 4.44, 10.2], [0.94, 0.79, 10.66], [2.83, 1.51, 11.73], [2.83, 3.78, 11.81], [2.83, 0.76, 13.88], [2.83, 4.53, 13.96], [0.94, 3.77, 15.05], [0.94, 1.37, 15.53], [2.83, 4.67, 17.37], [2.83, 2.27, 17.85], [0.94, 1.52, 18.93], [0.94, 5.28, 19.02], [0.94, 2.26, 21.09], [0.94, 4.54, 21.17], [2.83, 5.29, 22.26], [2.83, 1.65, 22.74], [0.94, 4.39, 24.57], [0.94, 0.75, 25.06], [2.83, 1.51, 26.14], [2.83, 3.78, 26.23], [2.83, 0.76, 28.29], [2.83, 4.53, 28.38], [0.94, 3.83, 29.4], [0.94, 1.46, 29.93], [2.81, 4.82, 31.78], [2.83, 2.4, 32.24], [0.95, 2.21, 33.61], [0.9, 5.38, 33.56], [0.94, 8.39, 6.58], [0.94, 10.49, 7.24], [2.83, 11.51, 7.67], [2.83, 7.85, 8.22], [0.94, 10.48, 10.2], [0.94, 6.83, 10.66], [2.83, 7.55, 11.73], [2.83, 9.82, 11.81], [2.83, 6.8, 13.88], [2.83, 10.57, 13.96], [0.94, 9.82, 15.05], [0.94, 7.41, 15.53], [2.83, 10.71, 17.37], [2.83, 8.31, 17.85], [0.94, 7.56, 18.93], [0.94, 11.33, 19.02], [0.94, 8.31, 21.09], [0.94, 10.58, 21.17], [2.83, 11.33, 22.26], [2.83, 7.69, 22.74], [0.94, 10.43, 24.57], [0.94, 6.79, 25.06], [2.83, 7.55, 26.14], [2.83, 9.82, 26.23], [2.83, 6.8, 28.29], [2.83, 10.57, 28.38], [0.94, 9.77, 29.39], [0.94, 7.3, 30.04], [0.96, 10.77, 31.73], [0.97, 8.53, 32.7], [2.86, 8.2, 33.86], [2.86, 11.92, 34.16], [2.85, 8.1, 45.31], [0.97, 6.08, 45.31], [0.97, 8.1, 43.36], [2.85, 6.08, 43.36], [2.85, 8.1, 41.4], [0.97, 6.08, 41.4], [0.97, 8.08, 39.46], [2.86, 6.07, 39.44], [2.86, 8.09, 37.52], [0.97, 6.07, 37.47], [0.97, 8.11, 35.56], [2.86, 6.14, 35.56], [2.85, 4.07, 45.31], [0.97, 2.05, 45.31], [0.97, 4.07, 43.36], [2.85, 2.05, 43.36], [2.85, 4.07, 41.4], [0.97, 2.05, 41.4], [0.97, 4.08, 39.44], [2.85, 2.08, 39.45], [2.85, 4.06, 37.45], [0.97, 2.07, 37.47], [0.97, 4.04, 35.52], [2.85, 2.03, 35.52], [2.85, 0.04, 45.31], [0.97, 10.11, 45.31], [0.97, 0.04, 43.36], [2.85, 10.11, 43.36], [2.85, 0.04, 41.4], [0.97, 10.11, 41.4], [0.97, 0.06, 39.47], [2.86, 10.1, 39.47], [2.85, 0.05, 37.58], [0.97, 10.11, 37.55], [0.97, 0.04, 35.6], [2.86, 10.09, 35.69]], "largest_force_eV_per_A": 0.076}, "notes_on_the_results": {"warnings": ["The joined cell has rearranged, moving an atom of S in CuSbS₂ by 2.1 Å, and another search could end elsewhere.", "The crystals have begun to react or mix, and the values include that. These atoms have lost at least half of their shortest bonds to their own crystal, and are bonded to the other: 1 S of CuSbS₂ (from Sb to Mn)."]}, "run_times": ["structure search with the learned potential PET-MAD and D3 (100 atoms): 230 s on 16 vCPUs (AMD EPYC).", "r²SCAN+rVV10 potentials and edges of a bulk crystal in our DFT code (16 atoms): 7 s on 16 vCPUs (AMD EPYC).", "HSE06 band edges of a bulk crystal in our DFT code (16 atoms): 11 s on 16 vCPUs (AMD EPYC).", "r²SCAN+rVV10 relaxation of a slab in our DFT code, 5 runs (36 to 100 atoms): 55 to 1,123 s each on 16 vCPUs (AMD EPYC, Intel Xeon).", "r²SCAN+rVV10 single point of a slab in our DFT code, 2 runs (100 atoms): 393 to 1,258 s each on 60 vCPUs (Intel Xeon).", "r²SCAN+rVV10 single point of a slab in our DFT code, 3 runs (36 to 64 atoms): 25 to 161 s each on 16 vCPUs (AMD EPYC)."]}